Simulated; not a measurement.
{"material": "P2₁/c LaVO₄(011) on I-42d AgAlS₂(101)", "family": "junctions of semiconductors and insulators", "design": {"substrate": "AgAlS2", "film": "LaVO4", "fit": 1}, "method": "One abrupt interface between two stoichiometric slabs in vacuum, at 0 K, with the film strained to the substrate. Indices are on the axes of each space group's standard setting. Each crystal was relaxed beforehand in r²SCAN+rVV10 in VASP. The learned potential PET-MAD ranked its faces and endings, and with D3 chose the arrangement, and but for magnetic metals and some other magnets set the film's thinning and inner displacements and each slab's far face, which DFT holds as they are. r²SCAN+rVV10 in our DFT code (PAW, 480 eV, dipole correction) relaxed up to 6 Å on each side of the interface, and the same atoms of each slab alone, for up to three pairs of endings. The values are those of the pair with the highest work of separation less the cost of its two cuts, which is the potential's less what the bare slabs gain in DFT. Band edges are those of the unstrained bulk crystals in HSE06, plus any spin–orbit shift from r²SCAN in VASP, lined up by the atoms' potentials in each slab's middle, and followed to the interface along any field there.", "check_against_measurements": {"summary": "The valence offsets were compared with published measurements on 103 pairs, whatever face was measured, and the conduction offsets on 40, many of them derived from measured gaps. They were 0.91 and 0.93 eV off (root mean square). Half of the valence offsets were within 0.38 eV, but 19 missed by over 1 eV, and the worst by 3.9 eV. Sorted afterwards, those with a face that is said to be made neutral by a partly filled plane, or with a warning of a field, did no better than predicting no change, and those with a gap of over 6 eV were about 1.2 eV off. The work and the dipole are unchecked. About a fifth of the library was added after this comparison: most of its magnets, ordered alloys and semimetals, every crystal of over 24 atoms, and those with Pr, Nd or a noble gas.", "properties": {"valence offset": {"bar": "missed, with a mean error in a change of 0.92 eV, against a bar of 0.35 and 1.76 for predicting no change", "least_change_taken_as_resolved": "0.95 eV"}, "conduction offset": {"bar": "missed, with a mean error in a change of 0.70 eV, against a bar of 0.35 and 1.42 for predicting no change", "least_change_taken_as_resolved": "0.95 eV"}}}, "known_limit": "Our DFT code often warns that a k-mesh, which is shifted off Γ, lacks the crystal's symmetry. For 107 bulk crystals with that warning, the HSE06 gaps were within 0.1 eV of VASP's. Its effect on the slabs is untested.", "warnings": ["Nothing tests how far the two crystals would react in time, or whether this interface could be grown. Other faces, endings or oxygen contents can give very different values."], "substrate": {"formula": "AgAlS2", "space_group": "I-42d", "lattice_lengths_A": [5.707, 5.707, 10.278], "face": "(101)", "cells_in_the_ending": 1, "outer_planes_before_relaxing": "S, Al at 0.4 Å, S at 1.0 Å, Al at 1.7 Å", "on_the_relaxed_bare_face": "each element's outermost atom lies at a depth of 0.0 Å for S, 1.0 Å for Al and 2.8 Å for Ag", "hse06_gap_eV": 3.19, "r2scan_rvv10_gap_without_spin_orbit_coupling_eV": 2.51, "spin_orbit_coupling_included": true, "bare_ionisation_energy_eV": 6.98, "bare_electron_affinity_eV": 3.79}, "film": {"formula": "LaVO4", "space_group": "P2_1/c", "lattice_lengths_A": [6.707, 7.258, 8.361], "face": "(011)", "cells_in_the_ending": 1, "outer_planes_before_relaxing": "O, O at 0.7 Å, LaV at 1.1 Å, O₃ at 1.8 Å", "on_the_relaxed_bare_face": "each element's outermost atom lies at a depth of 0.0 Å for O, 1.1 Å for V and 1.2 Å for La", "note": "The lattice lengths are the unstrained crystal's, and the bare levels the strained film's.", "hse06_gap_eV": 5.12, "r2scan_rvv10_gap_without_spin_orbit_coupling_eV": 3.9, "spin_orbit_coupling_included": true, "bare_ionisation_energy_eV": 8.34, "bare_electron_affinity_eV": 3.22}, "fit": "1 cell of LaVO₄(011) on 2 of AgAlS₂(101), with [100] along [11-1], in 67.1 Å² and 160 atoms; the film is strained by +3.6% and −2.8% in the plane and −0.3% along its normal", "values": {"valence_offset_eV": -3.02, "conduction_offset_eV": -1.09, "work_of_separation_J_per_m2": 0.83, "shortest_distance_across_A": 1.82, "interface_dipole_eV": -1.66, "alignment": "staggered (type II), with the lower conduction edge in LaVO₄ and the higher valence edge in AgAlS₂"}, "standard_errors": {}, "definitions": {"valence_offset_eV": "The film's valence edge less the substrate's.", "conduction_offset_eV": "The film's conduction edge less the substrate's.", "work_of_separation_J_per_m2": "The energy to part the interface into two relaxed slabs, with the film still strained.", "shortest_distance_across_A": "The shortest distance between an atom of the substrate and one of the film.", "interface_dipole_eV": "How far joining raises the film's levels against the substrate's, from where a common vacuum level puts them."}, "search": ["the learned potential PET-MAD, with D3's dispersion, relaxed 32 placings of 2 pairs of endings, and has a work of separation of 0.88 J/m² for this one", "AgAlS₂ ends, before relaxing and in one cell of its face, in S, Al at 0.4 Å, S at 1.0 Å, Al at 1.7 Å", "LaVO₄ ends, before relaxing and in one cell of its face, in O, O at 0.7 Å, LaV at 1.1 Å, O₃ at 1.8 Å"], "other_endings": ["in the same DFT with AgAlS₂ ending in Ag, S at 0.6 Å, Ag at 1.2 Å, S at 2.1 Å, which ranks 0.35 J/m² behind: valence offset −2.41 eV, conduction offset −0.48 eV, dipole −0.70 eV and work of separation 0.48 J/m², with a bare ionisation energy of 6.63 eV for AgAlS₂ and O–Ag nearest across (its joined cell's furthest atom, of O, moved 1.19 Å)"], "bonding": "shortest distance across 1.82 Å (O–Al, the film's atom first); contacts within 1.17 times their covalent radii and 0.7 Å of both atoms' shortest: O–Al 3.0 per nm² at 1.82–1.85 Å, La–S 3.0 per nm² at 2.84–3.01 Å", "structure": {"cell_A": [[-2.854, 5.878, 0.0], [-8.561, -5.878, 0.0], [0.0, 0.0, 53.76]], "symbols": "Ag S Ag S Al S Al S Ag S Ag S Al S Al S Ag S Ag S Al S Al S Ag S Ag S Al S Al S Ag S Ag S Al S Al S Ag S Ag S Al S Al S Ag S Ag S Al S Al S Ag S Ag S Al S Al S O O La V O O O O O O La V V La O O O O O O V La O O O O La V O O O O O O La V V La O O O O O O V La O O O O La V O O O O O O La V V La O O O O O O V La O O O O La V O O O O O O La V V La O O O O O O V La O O", "substrate_atoms": 64, "positions_from_the_learned_potential_A": [[-8.36, -4.72, 7.4], [-3.7, 2.58, 6.92], [-8.26, -1.99, 8.18], [-1.55, 0.29, 8.73], [-2.93, 2.11, 8.94], [-10.26, -1.99, 9.67], [-2.85, 5.72, 10.32], [-4.27, 1.53, 10.71], [-8.58, -2.42, 11.54], [-6.88, -0.62, 12.18], [-2.85, 1.2, 12.8], [-9.99, -2.74, 13.65], [-2.85, 4.83, 14.05], [-4.53, 0.77, 14.67], [-8.56, -3.3, 15.3], [-7.13, -1.6, 15.7], [-2.85, 0.34, 16.54], [-1.18, 2.15, 17.17], [-2.85, 3.97, 17.79], [-4.28, 0.03, 18.64], [-8.56, -4.16, 19.04], [-7.39, -2.34, 19.66], [-8.56, -0.52, 20.29], [-1.48, 1.23, 20.66], [-2.99, 3.04, 21.76], [-9.98, -0.78, 21.99], [-8.7, -4.72, 22.88], [-4.3, 2.52, 23.88], [-8.76, -1.16, 23.79], [-1.49, 0.25, 24.8], [-2.66, 2.04, 25.42], [-10.11, -1.91, 25.37], [-5.51, 1.15, 7.4], [-6.56, -3.3, 6.92], [-5.41, 3.89, 8.18], [-7.26, 0.29, 8.73], [-5.78, -3.77, 8.94], [-4.55, -1.99, 9.67], [-5.7, -0.16, 10.32], [-7.13, -4.34, 10.71], [-5.73, 3.45, 11.54], [-1.18, -0.62, 12.18], [-8.56, 1.2, 12.8], [-4.28, -2.74, 13.65], [-5.71, -1.05, 14.05], [-10.24, 0.77, 14.67], [-5.71, 2.58, 15.3], [-4.28, 4.28, 15.7], [-8.56, 0.34, 16.54], [-6.88, 2.15, 17.17], [-5.71, -1.91, 17.79], [-9.99, 0.03, 18.64], [-5.71, 1.72, 19.04], [-4.53, 3.54, 19.66], [-2.85, -0.52, 20.29], [-7.04, 1.07, 20.75], [-5.45, -2.72, 21.28], [-3.91, -0.96, 22.23], [-5.83, 0.68, 23.05], [-7.18, -2.67, 23.2], [-2.75, -1.49, 24.14], [-7.84, 0.69, 24.77], [-5.87, -3.03, 24.97], [-4.22, -1.8, 25.75], [-2.87, -0.13, 46.84], [-2.46, 2.68, 46.18], [-4.56, 4.07, 45.59], [-3.05, 1.15, 45.74], [-7.73, -4.09, 45.3], [-4.67, 1.56, 45.24], [-4.01, -2.68, 44.91], [-2.42, 4.9, 44.76], [-2.08, 0.55, 44.45], [-6.62, -1.39, 44.44], [-9.05, -2.46, 44.21], [-10.39, 0.53, 44.21], [-5.12, -1.96, 43.82], [-6.45, 1.0, 43.6], [-8.77, 0.08, 43.84], [-4.75, 4.01, 43.23], [-4.51, -0.54, 43.12], [-8.35, -4.79, 42.8], [-2.29, 2.77, 42.56], [-5.3, -3.22, 42.67], [-3.85, 3.24, 42.03], [-2.32, 0.33, 42.05], [-8.09, -2.21, 41.98], [-4.69, 1.79, 41.66], [-7.18, 0.37, 41.25], [-3.87, 4.46, 40.86], [-6.75, -4.01, 40.84], [-8.01, -1.04, 40.77], [-3.79, -0.51, 40.27], [-9.53, -0.49, 40.18], [-0.6, 1.08, 40.08], [-7.42, 2.66, 39.8], [-7.1, -1.82, 39.57], [-3.02, 2.25, 39.44], [-5.44, 1.13, 39.3], [-3.93, -1.8, 39.14], [-1.54, 1.72, 38.8], [-2.89, 4.67, 38.64], [-5.3, 3.54, 38.51], [-6.93, -4.14, 38.37], [-9.47, -2.74, 38.14], [-4.86, -1.15, 37.86], [-7.36, 0.41, 37.77], [-1.69, 0.43, 37.68], [-8.87, 0.96, 37.17], [-7.3, -1.95, 37.1], [-4.53, 1.35, 37.02], [-9.76, -0.41, 36.69], [-3.55, 3.92, 36.31], [-5.92, -3.71, 35.98], [-3.17, -0.42, 35.9], [-4.43, 2.55, 35.82], [-8.77, -2.8, 35.33], [-5.95, 3.1, 35.24], [-5.59, -1.21, 35.14], [-0.99, 0.37, 34.86], [-3.53, 1.77, 34.63], [-8.01, -0.04, 34.5], [-10.42, -1.16, 34.36], [-8.91, -4.09, 34.2], [-6.53, -0.57, 33.86], [-7.87, 2.38, 33.7], [-7.43, -4.63, 33.57], [-3.35, -0.55, 33.43], [-5.89, 0.85, 33.2], [-1.29, 2.44, 32.92], [-3.78, 3.99, 32.83], [-6.67, -1.86, 32.74], [-2.43, -1.34, 32.25], [-3.72, 1.61, 32.17], [-9.51, -0.95, 32.11], [-6.13, 3.14, 31.73], [-8.64, 1.71, 31.35], [-2.29, -0.19, 31.03], [-8.11, -2.7, 31.01], [-9.46, 0.26, 30.93], [-5.25, 0.9, 30.4], [-8.15, -5.11, 30.35], [-2.33, 2.17, 29.94], [-5.97, -1.82, 29.82], [-8.48, -0.56, 29.82], [-4.6, 3.43, 28.93], [-6.87, 2.57, 29.4], [-5.35, -0.34, 29.22], [-3.01, 2.96, 28.6], [-1.47, 0.06, 28.71], [-3.79, -0.81, 28.71], [-8.48, -2.9, 28.57], [-2.31, 4.46, 28.42], [-6.38, 0.37, 28.06], [-8.75, 1.68, 28.2], [-2.84, 1.87, 27.21], [-7.4, -3.72, 27.55], [-8.58, -0.64, 27.42], [-8.07, -5.16, 27.09], [-7.06, -2.62, 26.25]], "relaxed_positions_A": [[-8.36, -4.72, 7.4], [-3.7, 2.58, 6.92], [-8.26, -1.99, 8.18], [-1.55, 0.29, 8.73], [-2.93, 2.11, 8.94], [-10.26, -1.99, 9.67], [-2.85, 5.72, 10.32], [-4.27, 1.53, 10.71], [-8.58, -2.42, 11.54], [-6.88, -0.62, 12.18], [-2.85, 1.2, 12.8], [-9.99, -2.74, 13.65], [-2.85, 4.83, 14.05], [-4.53, 0.77, 14.67], [-8.56, -3.3, 15.3], [-7.13, -1.6, 15.7], [-2.85, 0.34, 16.54], [-1.18, 2.15, 17.17], [-2.85, 3.97, 17.79], [-4.28, 0.03, 18.64], [-8.56, -4.16, 19.04], [-7.39, -2.34, 19.66], [-8.56, -0.52, 20.29], [-1.48, 1.22, 20.68], [-3.01, 3.03, 21.73], [-9.99, -0.8, 21.99], [-8.72, -4.77, 22.89], [-4.3, 2.52, 23.89], [-8.76, -1.18, 23.78], [-1.48, 0.22, 24.87], [-2.66, 2.03, 25.4], [-10.11, -1.92, 25.38], [-5.51, 1.15, 7.4], [-6.56, -3.3, 6.92], [-5.41, 3.89, 8.18], [-7.26, 0.29, 8.73], [-5.78, -3.77, 8.94], [-4.55, -1.99, 9.67], [-5.7, -0.16, 10.32], [-7.13, -4.34, 10.71], [-5.73, 3.45, 11.54], [-1.18, -0.62, 12.18], [-8.56, 1.2, 12.8], [-4.28, -2.74, 13.65], [-5.71, -1.05, 14.05], [-10.24, 0.77, 14.67], [-5.71, 2.58, 15.3], [-4.28, 4.28, 15.7], [-8.56, 0.34, 16.54], [-6.88, 2.15, 17.17], [-5.71, -1.91, 17.79], [-9.99, 0.03, 18.64], [-5.71, 1.72, 19.04], [-4.53, 3.54, 19.66], [-2.85, -0.52, 20.29], [-7.04, 1.07, 20.77], [-5.45, -2.71, 21.26], [-3.91, -0.96, 22.24], [-5.83, 0.67, 23.04], [-7.2, -2.71, 23.2], [-2.75, -1.49, 24.14], [-7.85, 0.67, 24.79], [-5.88, -3.04, 24.95], [-4.24, -1.81, 25.74], [-2.83, -0.16, 46.85], [-2.42, 2.65, 46.19], [-4.52, 4.04, 45.6], [-3.01, 1.12, 45.75], [-7.69, -4.12, 45.31], [-4.63, 1.53, 45.26], [-3.97, -2.71, 44.93], [-2.38, 4.87, 44.78], [-2.04, 0.52, 44.46], [-6.58, -1.42, 44.45], [-9.01, -2.49, 44.22], [-10.35, 0.5, 44.22], [-5.08, -1.99, 43.84], [-6.41, 0.97, 43.61], [-8.73, 0.05, 43.85], [-4.71, 3.98, 43.24], [-4.47, -0.56, 43.13], [-8.31, -4.81, 42.81], [-2.25, 2.74, 42.57], [-5.26, -3.25, 42.68], [-3.81, 3.21, 42.04], [-2.28, 0.3, 42.07], [-8.05, -2.24, 41.99], [-4.65, 1.77, 41.67], [-7.14, 0.34, 41.26], [-3.83, 4.43, 40.87], [-6.71, -4.04, 40.86], [-7.97, -1.07, 40.78], [-3.75, -0.54, 40.28], [-9.49, -0.52, 40.19], [-0.56, 1.05, 40.09], [-7.38, 2.64, 39.81], [-7.06, -1.85, 39.58], [-2.98, 2.23, 39.45], [-5.4, 1.1, 39.31], [-3.89, -1.83, 39.15], [-1.5, 1.7, 38.82], [-2.85, 4.64, 38.65], [-5.26, 3.51, 38.52], [-6.89, -4.17, 38.38], [-9.43, -2.77, 38.15], [-4.82, -1.18, 37.87], [-7.32, 0.38, 37.78], [-1.65, 0.4, 37.69], [-8.83, 0.93, 37.19], [-7.25, -1.98, 37.11], [-4.49, 1.32, 37.03], [-9.72, -0.44, 36.7], [-3.51, 3.9, 36.32], [-5.88, -3.74, 35.99], [-3.13, -0.45, 35.92], [-4.39, 2.52, 35.84], [-8.73, -2.83, 35.34], [-5.91, 3.07, 35.25], [-5.55, -1.24, 35.15], [-0.95, 0.35, 34.87], [-3.49, 1.74, 34.64], [-7.97, -0.06, 34.51], [-10.38, -1.19, 34.37], [-8.87, -4.12, 34.21], [-6.49, -0.6, 33.87], [-7.83, 2.35, 33.71], [-7.39, -4.66, 33.58], [-3.31, -0.58, 33.44], [-5.85, 0.82, 33.21], [-1.25, 2.41, 32.93], [-3.74, 3.96, 32.84], [-6.63, -1.89, 32.75], [-2.4, -1.37, 32.26], [-3.68, 1.58, 32.15], [-9.46, -0.97, 32.14], [-6.1, 3.12, 31.74], [-8.6, 1.69, 31.38], [-2.26, -0.22, 31.04], [-8.07, -2.72, 30.99], [-9.43, 0.25, 30.95], [-5.24, 0.88, 30.42], [-8.12, -5.13, 30.38], [-2.32, 2.16, 29.97], [-5.94, -1.84, 29.83], [-8.47, -0.57, 29.83], [-4.59, 3.42, 28.91], [-6.84, 2.55, 29.4], [-5.33, -0.35, 29.23], [-2.99, 2.96, 28.62], [-1.43, 0.06, 28.67], [-3.77, -0.79, 28.72], [-8.48, -2.93, 28.58], [-2.28, 4.46, 28.44], [-6.35, 0.37, 28.08], [-8.74, 1.67, 28.23], [-2.8, 1.87, 27.24], [-7.38, -3.73, 27.55], [-8.57, -0.65, 27.39], [-8.04, -5.17, 27.07], [-7.05, -2.63, 26.27]], "largest_force_eV_per_A": 0.077}, "run_times": ["structure search with the learned potential PET-MAD and D3 (160 atoms): 484 s on 16 vCPUs (AMD EPYC).", "r²SCAN+rVV10 potentials and edges of a bulk crystal in our DFT code, 2 runs (8 to 24 atoms): 5 to 20 s each on 16 vCPUs (AMD EPYC).", "HSE06 band edges of a bulk crystal in our DFT code (8 atoms): 9 s on 16 vCPUs (AMD EPYC).", "HSE06 band edges of a bulk crystal in our DFT code (24 atoms): 9 s on 60 vCPUs (AMD EPYC).", "r²SCAN+rVV10 relaxation of a slab in our DFT code, 5 runs (64 to 160 atoms): 48 to 972 s each on 16 vCPUs (AMD EPYC).", "r²SCAN+rVV10 single point of a slab in our DFT code, 5 runs (64 to 160 atoms): 28 to 207 s each on 16 vCPUs (AMD EPYC, Intel Xeon)."]}